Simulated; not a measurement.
{"series": "Tensile strength of grain boundaries in MoSi2 (C11b): symmetric tilt about [010]", "what_changes": "the tilt angle, which is 0° on (001)", "about": "These values are gathered from the members' own records, and the series may have further members that aren't given here. A pair of members is compared in the methods that have both. The methods disagree on it if two put it in opposite orders, each by more than any stated margin, and it's otherwise too close to tell if one is within that margin. Signs are counted likewise. A percentage is null where the mean size is within the margin. Agreement between methods doesn't show that they're right.", "quantities": [{"quantity": "the ideal tensile strength, in GPa", "methods_and_checks": ["Plane-wave PAW DFT in VASP 6.6.1 (our patched build, which its runs name), at 0 K, without vibrations or spin–orbit coupling. A periodic bicrystal is stretched along its boundaries' normal, with its width held at the bulk's and no shear strain, and its atoms are relaxed at each step. The strength is the highest normal stress on that path. r²SCAN, PBEsol and RPBE each have a path of their own, on their own lattice and with their own random shaking. The cell is too small for a crack or a dislocation to start locally, so this is an ideal strength, far above a real one. In our tests, other shaking and a finer k-mesh changed 15 strengths of six boundaries by a median 2%, but one by over 10% (Cu with Bi), and moved Cu's stresses before the peak by up to 9% of its strength, and Al's by about 5%. Merely rerunning an Ir boundary that rearranges changed its strength by up to 12%. Doubling the cell's narrow side lowered the strength of Mo's Σ5 (310) by 11%, and made the Σ3 (111) of Mo and W give way sooner too, but didn't change that of NiAl's Σ5 (310). A second code, our DFT code, with the unstretched cell's height and shear relaxed, gave seven r²SCAN strengths from 5% lower to 0.5% higher. Ideal strengths of grain boundaries have no lab check, as real ones fail from flaws at far lower stresses."], "members": [{"member": "78°, (103)[010] symmetric tilt boundary", "r²SCAN": 33.6, "PBEsol": 34.3, "RPBE": 30.6}, {"member": "136°, (101)[010] symmetric tilt boundary", "r²SCAN": 41.0, "PBEsol": 39.0, "RPBE": 35.1}], "agreement": {"margin": 2.1, "all methods": {"on_each_member's_sign": {"agree": 2, "disagree": 0}, "on_each_pair's_order": {"agree": 1, "disagree": 0}}, "PBEsol against r²SCAN": {"on_each_member's_sign": {"agree": 2, "disagree": 0}, "on_each_pair's_order": {"agree": 1, "disagree": 0}, "mean_difference": -0.65, "mean_absolute_difference_as_percent_of_the_mean_size": 3.6, "mean_absolute_difference_in_changes_between_members_as_percent_of_their_mean_size": 36.5}, "RPBE against r²SCAN": {"on_each_member's_sign": {"agree": 2, "disagree": 0}, "on_each_pair's_order": {"agree": 1, "disagree": 0}, "mean_difference": -4.45, "mean_absolute_difference_as_percent_of_the_mean_size": 11.9, "mean_absolute_difference_in_changes_between_members_as_percent_of_their_mean_size": 39.2}}}, {"quantity": "its change from that of the perfect crystal, or of the weaker grain where they differ, in per cent", "methods_and_checks": ["Plane-wave PAW DFT in VASP 6.6.1 (our patched build, which its runs name), at 0 K, without vibrations or spin–orbit coupling. A periodic bicrystal is stretched along its boundaries' normal, with its width held at the bulk's and no shear strain, and its atoms are relaxed at each step. The strength is the highest normal stress on that path. r²SCAN, PBEsol and RPBE each have a path of their own, on their own lattice and with their own random shaking. The cell is too small for a crack or a dislocation to start locally, so this is an ideal strength, far above a real one. In our tests, other shaking and a finer k-mesh changed 15 strengths of six boundaries by a median 2%, but one by over 10% (Cu with Bi), and moved Cu's stresses before the peak by up to 9% of its strength, and Al's by about 5%. Merely rerunning an Ir boundary that rearranges changed its strength by up to 12%. Doubling the cell's narrow side lowered the strength of Mo's Σ5 (310) by 11%, and made the Σ3 (111) of Mo and W give way sooner too, but didn't change that of NiAl's Σ5 (310). A second code, our DFT code, with the unstretched cell's height and shear relaxed, gave seven r²SCAN strengths from 5% lower to 0.5% higher. Ideal strengths of grain boundaries have no lab check, as real ones fail from flaws at far lower stresses."], "members": [{"member": "78°, (103)[010] symmetric tilt boundary", "r²SCAN": -17.0, "PBEsol": -16.7, "RPBE": -16.5}, {"member": "136°, (101)[010] symmetric tilt boundary", "r²SCAN": -6.0, "PBEsol": -8.7, "RPBE": -8.7}], "agreement": {"margin": 10.0, "all methods": {"on_each_member's_sign": {"agree": 1, "disagree": 0, "too_close_to_tell": 1}, "on_each_pair's_order": {"agree": 0, "disagree": 0, "too_close_to_tell": 1}}, "PBEsol against r²SCAN": {"on_each_member's_sign": {"agree": 1, "disagree": 0, "too_close_to_tell": 1}, "on_each_pair's_order": {"agree": 0, "disagree": 0, "too_close_to_tell": 1}, "mean_difference": -1.2, "mean_absolute_difference_as_percent_of_the_mean_size": 13.0, "mean_absolute_difference_in_changes_between_members_as_percent_of_their_mean_size": 27.3}, "RPBE against r²SCAN": {"on_each_member's_sign": {"agree": 1, "disagree": 0, "too_close_to_tell": 1}, "on_each_pair's_order": {"agree": 0, "disagree": 0, "too_close_to_tell": 1}, "mean_difference": -1.1, "mean_absolute_difference_as_percent_of_the_mean_size": 13.9, "mean_absolute_difference_in_changes_between_members_as_percent_of_their_mean_size": 29.1}}}]}